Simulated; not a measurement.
{"material": "P2₁/c MoO₂(10-1) on F-43m ZnTe(110)", "family": "metals on semiconductors and insulators", "design": {"substrate": "ZnTe", "film": "MoO2", "fit": 1}, "method": "One abrupt interface between two stoichiometric slabs in vacuum, at 0 K, with the film strained to the substrate. Indices are on the axes of each space group's standard setting. Each crystal was relaxed beforehand in r²SCAN+rVV10 in VASP. The learned potential PET-MAD ranked its faces and endings, and with D3 chose the arrangement, and but for magnetic metals and some other magnets set the film's thinning and inner displacements and each slab's far face, which DFT holds as they are. r²SCAN+rVV10 in our DFT code (PAW, 480 eV, dipole correction) relaxed up to 6 Å on each side of the interface, and the same atoms of each slab alone, for up to three pairs of endings. The values are those of the pair with the highest work of separation less the cost of its two cuts, which is the potential's less what the bare slabs gain in DFT. Band edges are those of the unstrained bulk crystals in HSE06, plus any spin–orbit shift from r²SCAN in VASP, lined up by the atoms' potentials in each slab's middle, and followed to the interface along any field there.", "check_against_measurements": {"summary": "The barriers were compared with published measurements on 249 pairs, whatever face was measured and with a pair's two barriers related by its measured gap, and were 0.45 eV off for electrons and 0.53 for holes (root mean square), with the largest misses on wide gaps. Their differences between two substrates under one metal beat predicting none, though for electrons only narrowly without the gaps of over 5 eV, but those between two metals on one substrate didn't: they were 0.44 eV off against 0.38, though 70% of those measured at 0.2 eV or more had the right sign. The works were compared with those of 62 pairs, mostly from liquid drops on ceramics or glass and then raised by 28% (the median by which the solid metals' calculated surface energies exceed their liquids' measured surface tensions), and were 0.76 J/m² too high on average, most of all on nitrides, SiC and diamond, and their differences were worse than predicting none (1.04 against 0.54 J/m²). The dipole is unchecked. Where two metals' barriers were calculated to differ by 0.65 eV or more, the measured difference was typically a third of that, so a ranking of metals is the calculation's, and may not hold in real contacts. The 25 electron barriers that were calculated at 0.6 eV or less, with 1.5 eV or more for holes, were 0.5 eV too low on average. About a fifth of the library was added after this comparison: most of its magnets, ordered alloys and semimetals, every crystal of over 24 atoms, and those with Pr, Nd or a noble gas. Eleven electron barriers with those metals, seven of them Cr's, were then 0.77 eV off, or 0.43 without Cr on BN, which was 2.2 eV too low. Three more were stopped unfinished.", "properties": {"electron barrier": {"bar": "missed, with an error in a change of substrate of 0.63 eV, against a bar of 0.40 and 1.31 for predicting no change", "least_change_taken_as_resolved": "0.65 eV"}, "hole barrier": {"bar": "missed, with an error in a change of substrate of 0.80 eV, against a bar of 0.40 and 1.71 for predicting no change", "least_change_taken_as_resolved": "0.8 eV"}}, "failed": {"a barrier's change between two metals on one substrate": "an error of 0.44 eV, against a bar of 0.40 and 0.38 for predicting no change", "work of separation": "an error in a change of 1.04 J/m², against a bar of 0.45 and 0.54 for predicting no change"}}, "known_limit": "Against measurements of liquid metals on crystals with a gap, this method's works of separation did worse than predicting no change. They are those of ideal, clean faces, and can be many times the measured ones, above all on diamond, SiC and nitrides. Our DFT code often warns that a k-mesh, which is shifted off Γ, lacks the crystal's symmetry. For 107 bulk crystals with that warning, the HSE06 gaps were within 0.1 eV of VASP's. Its effect on the slabs is untested.", "warnings": ["MoO₂ is taken to have no magnetic order, and so has no spin here, whether or not r²SCAN would give it a moment.", "Nothing tests how far the two crystals would react in time, or whether this interface could be grown. Other faces, endings or oxygen contents can give very different values."], "caution": "Some of these results are doubtful; see the notes after them.", "substrate": {"formula": "ZnTe", "space_group": "F-43m", "lattice_lengths_A": [6.085, 6.085, 6.085], "face": "(110)", "cells_in_the_ending": 1, "outer_planes_before_relaxing": "ZnTe, ZnTe at 2.2 Å", "on_the_relaxed_bare_face": "each element's outermost atom lies at a depth of 0.0 Å for Te and 0.7 Å for Zn", "hse06_gap_eV": 2.03, "r2scan_rvv10_gap_without_spin_orbit_coupling_eV": 1.83, "spin_orbit_coupling_included": true, "bare_ionisation_energy_eV": 5.37, "bare_electron_affinity_eV": 3.34}, "film": {"formula": "MoO2", "space_group": "P2_1/c", "lattice_lengths_A": [5.534, 4.865, 5.636], "face": "(10-1)", "cells_in_the_ending": 1, "outer_planes_before_relaxing": "O₂, Mo₂ at 1.1 Å, O₂ at 2.2 Å, O₂ at 2.5 Å (the cut goes through a plane of O₃, and leaves it partly filled, with O₂)", "on_the_relaxed_bare_face": "each element's outermost atom lies at a depth of 0.0 Å for O and 1.2 Å for Mo", "note": "The lattice lengths are the unstrained crystal's, and the bare levels the strained film's.", "bare_work_function_eV": 4.83}, "fit": "4 cells of MoO₂(10-1) on 4 of ZnTe(110), with [111] along [1-1-2], in 104.7 Å² and 192 atoms; the film is strained by +1.3% and −4.6% in the plane and +2.4% along its normal", "values": {"electron_barrier_eV": 1.63, "hole_barrier_eV": 0.4, "work_of_separation_J_per_m2": 0.5, "shortest_distance_across_A": 1.93, "interface_dipole_eV": -0.14}, "standard_errors": {}, "definitions": {"electron_barrier_eV": "The substrate's conduction edge less the Fermi level.", "hole_barrier_eV": "The Fermi level less the substrate's valence edge.", "work_of_separation_J_per_m2": "The energy to part the interface into two relaxed slabs, with the film still strained.", "shortest_distance_across_A": "The shortest distance between an atom of the substrate and one of the film.", "interface_dipole_eV": "How far joining raises the film's levels against the substrate's, from where a common vacuum level puts them."}, "search": ["the learned potential PET-MAD, with D3's dispersion, relaxed 32 placings, and has a work of separation of 0.27 J/m² for this one", "ZnTe ends, before relaxing and in one cell of its face, in ZnTe, ZnTe at 2.2 Å", "MoO₂ ends, before relaxing and in one cell of its face, in O₂, Mo₂ at 1.1 Å, O₂ at 2.2 Å, O₂ at 2.5 Å (the cut goes through a plane of O₃, and leaves it partly filled, with O₂)"], "other_endings": [], "bonding": "shortest distance across 1.93 Å (O–Zn, the film's atom first); contacts within 1.17 times their covalent radii and 0.7 Å of both atoms' shortest: O–Zn 3.8 per nm² at 1.93–2.06 Å, Mo–Te 2.9 per nm² at 2.81–3.15 Å", "structure": {"cell_A": [[4.303, 6.085, 0.0], [-12.909, 6.085, 0.0], [0.0, 0.0, 44.8]], "symbols": "Zn Te Zn Te Zn Te Zn Te Zn Te Zn Te Zn Te Zn Te Zn Te Zn Te Zn Te Zn Te Zn Te Zn Te Zn Te Zn Te Zn Te Zn Te Zn Te Zn Te Zn Te Zn Te Zn Te Zn Te Zn Te Zn Te Zn Te Zn Te Zn Te Zn Te Zn Te Zn Te Zn Te Zn Te Zn Te Zn Te O O Mo Mo O O O O Mo Mo O O O O Mo Mo O O O O Mo Mo O O O O Mo Mo O O O O Mo Mo O O O O Mo Mo O O O O Mo Mo O O O O Mo Mo O O O O Mo Mo O O O O Mo Mo O O O O Mo Mo O O O O Mo Mo O O O O Mo Mo O O O O Mo Mo O O O O Mo Mo O O O O Mo Mo O O O O Mo Mo O O O O Mo Mo O O O O Mo Mo O O", "substrate_atoms": 72, "positions_from_the_learned_potential_A": [[-8.61, 5.62, 7.49], [-6.46, 10.49, 6.76], [-6.46, 9.14, 9.02], [-8.61, 7.61, 9.12], [-8.61, 12.16, 11.27], [-6.45, 10.63, 11.23], [-6.45, 9.13, 13.39], [-8.61, 7.61, 13.39], [-8.61, 6.09, 15.55], [-6.45, 10.65, 15.55], [-6.45, 9.13, 17.7], [-8.61, 7.61, 17.7], [-8.59, 6.15, 19.89], [-6.42, 10.68, 19.87], [-6.48, 9.31, 22.14], [-8.51, 7.67, 22.07], [-8.3, 5.7, 23.79], [-10.96, 5.2, 23.98], [-4.31, 5.62, 7.49], [-6.46, 4.4, 6.76], [-6.46, 3.06, 9.02], [-4.31, 7.61, 9.12], [-8.61, 6.07, 11.27], [-6.45, 4.55, 11.23], [-2.15, 9.13, 13.39], [-4.3, 7.61, 13.39], [-4.3, 6.09, 15.55], [-6.45, 4.56, 15.55], [-2.15, 9.13, 17.7], [-4.3, 7.61, 17.7], [-4.38, 6.08, 19.82], [-6.49, 4.54, 19.83], [-2.13, 8.89, 21.8], [-4.41, 7.6, 21.95], [-4.36, 5.68, 23.72], [-6.31, 3.99, 24.05], [-8.61, 11.7, 7.49], [2.15, 4.4, 6.76], [2.15, 3.06, 9.02], [-0.0, 1.53, 9.12], [0.0, 6.07, 11.27], [2.15, 4.55, 11.23], [2.15, 3.04, 13.39], [0.0, 1.52, 13.39], [0.0, 0.0, 15.55], [2.15, 4.56, 15.55], [2.15, 3.04, 17.7], [-0.0, 1.52, 17.7], [-12.87, 6.12, 19.87], [2.23, 4.54, 19.87], [-10.67, 9.22, 22.14], [0.01, 1.73, 21.9], [-0.34, 0.65, 24.24], [2.2, 4.76, 24.23], [-0.01, 5.62, 7.49], [-2.15, 4.4, 6.76], [-2.15, 3.06, 9.02], [-0.0, 7.61, 9.12], [-4.3, 6.07, 11.27], [-2.15, 4.55, 11.23], [-2.15, 3.04, 13.39], [-0.0, 7.61, 13.39], [0.0, 6.09, 15.55], [-2.15, 4.56, 15.55], [-2.15, 3.04, 17.7], [-0.0, 7.61, 17.7], [0.01, 5.96, 19.76], [-2.22, 4.56, 19.83], [-2.27, 3.02, 21.97], [0.0, 7.41, 21.9], [-0.17, 5.95, 24.1], [-2.24, 4.26, 24.24], [-3.95, 2.04, 38.04], [-2.4, 7.97, 37.66], [-2.61, 2.33, 36.74], [-0.81, 7.78, 36.57], [-1.94, 6.24, 35.88], [0.78, 6.99, 35.67], [-2.79, 3.57, 35.33], [-5.4, 2.94, 35.2], [-1.82, 4.99, 34.27], [-4.19, 4.28, 34.14], [-0.6, 6.34, 33.3], [-2.15, 1.16, 33.13], [-2.46, 8.34, 32.86], [-4.0, 2.95, 32.7], [-0.95, 7.62, 31.82], [-3.36, 7.04, 31.66], [0.78, 7.11, 30.77], [-1.85, 6.3, 30.6], [-5.34, 2.85, 30.35], [-2.62, 3.74, 30.16], [0.97, 5.79, 29.26], [-6.77, 3.58, 29.24], [-2.15, 1.08, 28.16], [-0.47, 6.58, 28.11], [-3.94, 3.14, 27.8], [-2.44, 8.46, 27.65], [-2.48, 2.31, 26.71], [-0.63, 7.87, 26.76], [-2.02, 6.88, 25.76], [0.64, 7.27, 25.46], [-10.4, 5.08, 38.04], [-8.85, 11.01, 37.66], [-9.06, 5.38, 36.74], [-7.27, 10.82, 36.57], [-8.4, 9.29, 35.88], [-5.68, 10.03, 35.67], [-9.24, 6.61, 35.33], [-11.85, 5.99, 35.2], [-8.27, 8.04, 34.27], [-10.65, 7.33, 34.14], [-7.06, 9.39, 33.3], [-8.6, 4.2, 33.13], [-8.92, 11.38, 32.86], [-10.46, 5.99, 32.7], [-7.41, 10.66, 31.82], [-9.81, 10.08, 31.66], [-5.69, 10.17, 30.87], [-8.31, 9.31, 30.72], [-11.87, 5.82, 30.3], [-9.14, 6.76, 30.21], [-5.52, 8.86, 29.44], [-0.37, 0.46, 29.12], [-8.57, 4.19, 28.54], [-6.94, 9.61, 28.31], [-10.48, 6.12, 27.76], [-8.77, 11.37, 27.54], [-8.96, 5.21, 27.02], [-7.02, 10.69, 26.66], [-8.3, 9.35, 25.98], [-5.24, 9.78, 26.15], [-5.02, 6.61, 38.04], [-7.77, 6.45, 37.66], [-3.68, 6.9, 36.74], [-6.19, 6.26, 36.57], [-7.32, 4.72, 35.88], [-4.6, 5.47, 35.67], [-3.86, 8.13, 35.33], [-6.47, 7.51, 35.2], [-7.19, 3.47, 34.27], [-5.27, 8.85, 34.14], [-5.98, 4.82, 33.3], [-3.23, 5.72, 33.13], [-7.84, 6.82, 32.86], [-5.08, 7.51, 32.7], [-6.33, 6.09, 31.82], [-8.74, 5.52, 31.66], [-4.61, 5.62, 30.78], [-7.2, 4.77, 30.67], [-6.46, 7.44, 30.42], [-3.69, 8.33, 30.22], [-4.39, 4.29, 29.31], [-7.9, 8.14, 29.27], [-3.21, 5.66, 28.21], [-5.84, 4.96, 28.07], [-5.14, 7.65, 27.96], [-7.65, 6.84, 27.92], [-3.55, 6.97, 26.92], [-6.09, 6.37, 26.85], [-7.83, 5.99, 25.71], [-4.75, 6.7, 25.43], [1.43, 3.56, 38.04], [-1.32, 3.41, 37.66], [-10.14, 9.94, 36.74], [0.26, 3.22, 36.57], [-0.87, 1.68, 35.88], [-11.05, 8.51, 35.67], [2.59, 5.09, 35.33], [-0.02, 4.46, 35.2], [-0.74, 0.43, 34.27], [1.18, 5.8, 34.14], [0.47, 1.78, 33.3], [-9.68, 8.76, 33.13], [-1.39, 3.78, 32.86], [1.38, 4.47, 32.7], [0.12, 3.05, 31.82], [-2.28, 2.47, 31.66], [-11.08, 8.61, 30.82], [-0.78, 1.7, 30.62], [0.0, 4.35, 30.3], [2.74, 5.21, 30.13], [-10.91, 7.29, 29.36], [-1.4, 5.06, 29.13], [-9.68, 8.68, 28.42], [0.59, 1.98, 28.2], [1.39, 4.56, 27.76], [-1.27, 3.77, 27.55], [-9.96, 9.73, 26.83], [0.56, 3.07, 26.71], [-0.72, 1.83, 25.73], [-10.86, 8.26, 25.9]], "relaxed_positions_A": [[-8.61, 5.62, 7.49], [-6.46, 10.49, 6.76], [-6.46, 9.14, 9.02], [-8.61, 7.61, 9.12], [-8.61, 12.16, 11.27], [-6.45, 10.63, 11.23], [-6.45, 9.13, 13.39], [-8.61, 7.61, 13.39], [-8.61, 6.09, 15.55], [-6.45, 10.65, 15.55], [-6.45, 9.13, 17.7], [-8.61, 7.61, 17.7], [-8.59, 6.14, 19.88], [-6.43, 10.68, 19.87], [-6.5, 9.29, 22.14], [-8.51, 7.63, 22.07], [-8.32, 5.64, 23.78], [-10.97, 5.2, 23.95], [-4.31, 5.62, 7.49], [-6.46, 4.4, 6.76], [-6.46, 3.06, 9.02], [-4.31, 7.61, 9.12], [-8.61, 6.07, 11.27], [-6.45, 4.55, 11.23], [-2.15, 9.13, 13.39], [-4.3, 7.61, 13.39], [-4.3, 6.09, 15.55], [-6.45, 4.56, 15.55], [-2.15, 9.13, 17.7], [-4.3, 7.61, 17.7], [-4.38, 6.09, 19.82], [-6.49, 4.52, 19.86], [-2.11, 8.87, 21.84], [-4.41, 7.6, 21.96], [-4.39, 5.7, 23.73], [-6.28, 3.93, 24.14], [-8.61, 11.7, 7.49], [2.15, 4.4, 6.76], [2.15, 3.06, 9.02], [-0.0, 1.53, 9.12], [0.0, 6.07, 11.27], [2.15, 4.55, 11.23], [2.15, 3.04, 13.39], [0.0, 1.52, 13.39], [0.0, 0.0, 15.55], [2.15, 4.56, 15.55], [2.15, 3.04, 17.7], [0.0, 1.52, 17.7], [-12.87, 6.11, 19.87], [2.24, 4.53, 19.88], [-10.65, 9.19, 22.14], [0.0, 1.75, 21.89], [-0.36, 0.71, 24.24], [2.24, 4.79, 24.2], [-0.01, 5.62, 7.49], [-2.15, 4.4, 6.76], [-2.15, 3.06, 9.02], [-0.0, 7.61, 9.12], [-4.3, 6.07, 11.27], [-2.15, 4.55, 11.23], [-2.15, 3.04, 13.39], [0.0, 7.61, 13.39], [0.0, 6.09, 15.55], [-2.15, 4.56, 15.55], [-2.15, 3.04, 17.7], [0.0, 7.61, 17.7], [0.02, 5.95, 19.76], [-2.23, 4.57, 19.83], [-2.28, 3.03, 21.97], [0.01, 7.39, 21.92], [-0.13, 5.93, 24.13], [-2.26, 4.29, 24.25], [-3.96, 2.08, 38.04], [-2.41, 8.01, 37.66], [-2.62, 2.37, 36.73], [-0.83, 7.82, 36.57], [-1.96, 6.28, 35.88], [0.77, 7.03, 35.67], [-2.8, 3.61, 35.32], [-5.41, 2.98, 35.2], [-1.83, 5.03, 34.27], [-4.21, 4.32, 34.14], [-0.62, 6.38, 33.29], [-2.16, 1.2, 33.13], [-2.47, 8.38, 32.86], [-4.02, 2.99, 32.7], [-0.97, 7.66, 31.82], [-3.37, 7.08, 31.66], [0.76, 7.16, 30.77], [-1.85, 6.33, 30.61], [-5.37, 2.89, 30.36], [-2.64, 3.79, 30.17], [0.95, 5.83, 29.25], [-6.78, 3.61, 29.23], [-2.15, 1.12, 28.21], [-0.48, 6.62, 28.1], [-3.94, 3.15, 27.85], [-2.42, 8.49, 27.63], [-2.48, 2.34, 26.72], [-0.59, 7.92, 26.72], [-2.0, 6.79, 25.84], [0.7, 7.25, 25.48], [-10.42, 5.12, 38.04], [-8.86, 11.05, 37.66], [-9.07, 5.42, 36.73], [-7.28, 10.86, 36.57], [-8.41, 9.33, 35.88], [-5.69, 10.07, 35.67], [-9.25, 6.65, 35.32], [-11.87, 6.03, 35.2], [-8.28, 8.08, 34.27], [-10.66, 7.37, 34.14], [-7.07, 9.43, 33.29], [-8.62, 4.24, 33.13], [-8.93, 11.42, 32.86], [-10.47, 6.03, 32.7], [-7.42, 10.7, 31.82], [-9.83, 10.12, 31.66], [-5.7, 10.2, 30.86], [-8.3, 9.37, 30.7], [-11.87, 5.88, 30.3], [-9.14, 6.8, 30.2], [-5.53, 8.9, 29.41], [-0.38, 0.52, 29.13], [-8.58, 4.25, 28.53], [-6.95, 9.68, 28.32], [-10.46, 6.14, 27.76], [-8.77, 11.43, 27.52], [-8.96, 5.22, 26.95], [-7.08, 10.72, 26.67], [-8.26, 9.36, 26.02], [-5.26, 9.78, 26.15], [-5.04, 6.65, 38.04], [-7.79, 6.49, 37.66], [-3.69, 6.94, 36.73], [-6.21, 6.3, 36.57], [-7.33, 4.76, 35.88], [-4.61, 5.51, 35.67], [-3.87, 8.17, 35.32], [-6.49, 7.55, 35.2], [-7.21, 3.51, 34.27], [-5.28, 8.89, 34.14], [-5.99, 4.86, 33.29], [-3.24, 5.76, 33.13], [-7.85, 6.86, 32.86], [-5.09, 7.55, 32.7], [-6.35, 6.13, 31.82], [-8.75, 5.56, 31.66], [-4.63, 5.66, 30.77], [-7.21, 4.81, 30.67], [-6.47, 7.47, 30.41], [-3.71, 8.36, 30.22], [-4.42, 4.31, 29.3], [-7.9, 8.18, 29.26], [-3.21, 5.71, 28.22], [-5.87, 5.01, 28.08], [-5.12, 7.67, 27.94], [-7.65, 6.94, 27.87], [-3.53, 6.99, 26.91], [-6.13, 6.39, 26.84], [-7.82, 6.03, 25.67], [-4.73, 6.73, 25.44], [1.42, 3.6, 38.04], [-1.33, 3.44, 37.66], [-10.15, 9.98, 36.73], [0.25, 3.26, 36.57], [-0.88, 1.72, 35.88], [-11.07, 8.55, 35.67], [2.58, 5.13, 35.32], [-0.03, 4.5, 35.2], [-0.75, 0.47, 34.27], [1.17, 5.84, 34.14], [0.46, 1.82, 33.29], [-9.69, 8.8, 33.13], [-1.4, 3.82, 32.86], [1.36, 4.51, 32.7], [0.11, 3.09, 31.82], [-2.3, 2.51, 31.66], [-11.09, 8.66, 30.81], [-0.78, 1.74, 30.64], [-0.01, 4.4, 30.3], [2.72, 5.27, 30.14], [-10.91, 7.32, 29.33], [-1.41, 5.11, 29.12], [-9.68, 8.73, 28.43], [0.57, 2.01, 28.2], [1.38, 4.61, 27.77], [-1.26, 3.81, 27.56], [-10.01, 9.77, 26.82], [0.55, 3.13, 26.71], [-0.74, 1.85, 25.75], [-10.85, 8.31, 25.89]], "largest_force_eV_per_A": 0.067}, "notes_on_the_results": {"warnings": ["The joined cell has rearranged, moving an atom of O in MoO₂ by 1.2 Å, and another search could end elsewhere."]}, "run_times": ["structure search with the learned potential PET-MAD and D3 (192 atoms): 348 s on 16 vCPUs (Intel Xeon).", "r²SCAN+rVV10 potentials and edges of a bulk crystal in our DFT code (2 atoms): 4 s on 16 vCPUs (AMD EPYC).", "HSE06 band edges of a bulk crystal in our DFT code (2 atoms): 26 s on 16 vCPUs (Intel Xeon).", "r²SCAN+rVV10 relaxation of a slab in our DFT code, 3 runs (72 to 192 atoms): 60 to 945 s each on 16 vCPUs (AMD EPYC).", "r²SCAN+rVV10 single point of a slab in our DFT code, 3 runs (72 to 192 atoms): 37 to 304 s each on 16 vCPUs (AMD EPYC)."]}